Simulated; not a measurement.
{"formula": "Mg3HfPd4", "space_group": "I4/mmm", "property": "plasma frequency and Fermi velocity", "method": {"name": "r²SCAN", "program": "The DFT code and BoltzTraP2 26.3.1", "known_error": "In our tests on 28 metals, its plasma frequencies missed the measured ones by 13% in the median and were mostly too high, most of all in the magnets Fe and FeSn, at 1.7 and 2.6 times the measured."}, "notes": ["BoltzTraP2 interpolated the bands from 338 irreducible k-points. The sums over the Fermi surface are at 300 K, without spin–orbit coupling. The plasma frequency is Drude's, unscreened. All electrons are taken to have one mean free path λ, which isn't calculated. Correlations that make electrons heavier are left out."], "caution": "The crystal's structure or ground state is in some doubt; see the notes after the results.", "structure": {"cell": {"a": 4.541, "c": 12.769}, "sites": [["Mg", "2a", 0, 0, 0], ["Mg", "4e", 0, 0, 0.245], ["Hf", "2b", 0, 0, 0.5], ["Pd", "8g", 0, 0.5, 0.1248]], "relaxed_in": "r²SCAN", "starting_structure": "a guess, made by putting other elements into another crystal's structure, and relaxing or resizing it with learned potentials"}, "values": {"plasma_frequency_eV": 5.8, "rms_fermi_velocity_1e5_m_per_s": 6.33, "resistivity_times_mean_free_path_1e-16_ohm_m2": 9.8, "lowest_plasma_frequency_eV": 5.72, "highest_plasma_frequency_eV": 5.97, "resistivity_times_mean_free_path_along_best_axis_1e-16_ohm_m2": 8.9, "resistivity_times_mean_free_path_along_worst_axis_1e-16_ohm_m2": 10.3}, "ground_state": {"method": "r²SCAN", "program": "dft", "energy_above_hull_meV_per_atom": 8, "magnetic_order": "none"}, "notes_on_the_results": {"notes": ["The plasma frequency is 5.72 eV in the ab plane and 5.97 along c, with a root mean square of 5.80. On their own k-mesh, these sums have 0.53 states per eV and atom at the Fermi level.", "The resistivity times λ is 10.3 × 10⁻¹⁶ Ω m² in the ab plane and 8.90 along c, with a harmonic mean of 9.80.", "The remaining notes are on the crystal's structure and ground state.", "Learned potentials relaxed some other structures of this formula and put them higher, and DFT didn't calculate them, so one may still be lower."]}, "run_times": {"this_property": ["r²SCAN single point with band energies, 2 runs (8 atoms, 400 k-points): 15 s (bands at 65 k-points) and 23 s (bands at 153 k-points) on 4 vCPUs (AMD EPYC).", "r²SCAN single point with band energies, 3 runs (8 atoms, 400 k-points): from 9 s (bands at 338 k-points) to 16 s (bands at 320 k-points) on 16 vCPUs (AMD EPYC), summing to 35 s.", "BoltzTraP2, band interpolation and Boltzmann transport, 3 runs (8 atoms, 6 bands): from 7 s (65 irreducible k-points) to 7 s (338 irreducible k-points) on 4 vCPUs (Intel Xeon), summing to 21 s.", "Together these used 13 vCPU-minutes."]}}